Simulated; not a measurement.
{"material": "amorphous As₄₁Ga₉Si₈Te₄₂", "family": "chalcogenide glasses", "design": {"Ge": 0, "As": 41, "Sb": 0, "Si": 8, "Ga": 9, "chalcogens": {"Te": 100}}, "nominal_atomic_percent": {"As": 41, "Ga": 9, "Si": 8, "Te": 42.0}, "method": "One small cell of this glass, which a learned potential quenched from the melt. r²SCAN-D3 in the DFT code relaxed the atoms without spin, in a cell whose volume the potential had set, and HSE06 was run on the result. A gap lies between a cell's highest filled and lowest empty levels at Γ. The gap without tail states leaves about four orbitals per hundred atoms out of each band. The formation energy is from the elements' crystals, with no correction. The quench is many orders of magnitude faster than any real melt's, and the glass has no hydrogen or pores, so a deposited film may be denser or lighter. This composition may crystallise or unmix when it is really melted. In tests r²SCAN-D3 lowered the potential's resting cells by 20 to 75 meV/atom, so the potential's structures are approximate.", "check_against_measurements": "None of these values has been checked against measurements.", "atoms_in_the_cell": {"As": 32, "Ga": 8, "Si": 6, "Te": 33}, "shows_crystalline_order": false, "formation_energy_ev_per_atom": 0.003, "r2scan_gap_ev": 0.409, "r2scan_gap_without_tail_states_ev": 1.122, "hse06_gap_ev": 0.613, "hse06_gap_without_tail_states_ev": 1.482, "relaxation": {"converged": true, "steps": 17, "energy_change_ev": -1.371, "largest_force_left_ev_per_angstrom": 0.044}, "structure_from_the_learned_potential": {"cubic_cell_side_angstrom": 13.498, "positions_angstrom": {"As": [[13.0, 4.716, 10.585], [1.777, 6.336, 12.597], [1.203, 7.916, 10.729], [1.117, 10.526, 0.65], [12.973, 13.353, 5.695], [10.747, 0.849, 8.018], [11.947, 7.793, 13.227], [5.884, 2.82, 4.324], [5.28, 11.794, 9.685], [0.313, 3.167, 7.856], [5.587, 10.885, 6.206], [1.903, 7.391, 7.116], [6.758, 1.038, 2.858], [1.976, 4.427, 10.978], [4.431, 0.578, 9.25], [13.064, 1.132, 9.075], [8.791, 2.246, 2.106], [11.315, 11.483, 5.619], [9.106, 2.297, 9.208], [10.299, 4.39, 8.573], [7.777, 4.218, 1.118], [11.382, 7.684, 5.87], [4.803, 13.324, 5.598], [9.508, 7.223, 13.362], [12.847, 9.558, 5.076], [0.157, 8.384, 1.529], [11.949, 9.71, 2.773], [12.405, 8.911, 11.101], [8.121, 3.035, 5.472], [3.009, 13.431, 7.308], [7.089, 2.554, 7.708], [7.117, 11.735, 8.053]], "Ga": [[1.418, 11.577, 10.552], [6.321, 12.303, 11.935], [9.336, 5.949, 2.059], [7.403, 6.041, 10.173], [4.354, 7.537, 4.645], [5.246, 1.076, 0.911], [7.607, 8.796, 12.777], [5.219, 10.266, 2.306]], "Si": [[12.984, 5.711, 12.759], [11.59, 10.886, 7.93], [6.092, 6.788, 3.161], [6.053, 4.517, 2.666], [6.745, 0.311, 6.917], [13.357, 11.613, 2.365]], "Te": [[2.447, 0.457, 10.977], [9.457, 5.288, 11.636], [8.444, 11.216, 12.938], [12.993, 6.709, 7.733], [3.012, 9.648, 11.369], [2.374, 5.887, 5.075], [8.247, 5.783, 7.677], [10.062, 8.846, 7.869], [6.62, 1.524, 12.111], [5.373, 4.469, 10.694], [2.289, 2.281, 6.347], [8.363, 7.37, 4.002], [2.918, 2.157, 1.283], [12.456, 3.904, 0.936], [6.735, 8.536, 10.362], [12.834, 11.304, 12.279], [4.514, 12.044, 0.427], [3.364, 5.708, 9.066], [7.091, 10.838, 4.042], [5.344, 8.193, 6.983], [1.427, 12.434, 4.159], [10.413, 12.289, 9.65], [12.097, 1.515, 3.822], [12.416, 2.277, 11.362], [0.617, 10.744, 8.186], [8.766, 0.446, 5.328], [11.736, 5.559, 3.025], [9.182, 1.155, 13.249], [12.102, 0.042, 1.391], [3.824, 4.705, 1.427], [3.044, 9.565, 3.573], [11.61, 3.5, 6.356], [5.588, 8.003, 0.899]]}}, "structure_relaxed_by_dft": {"cubic_cell_side_angstrom": 13.498, "positions_angstrom": {"As": [[13.136, 4.608, 10.716], [1.952, 6.463, 12.661], [1.158, 7.782, 10.712], [1.133, 10.524, 0.669], [12.762, 13.352, 5.616], [10.734, 0.877, 7.911], [12.08, 7.689, 13.311], [6.014, 2.602, 4.119], [5.267, 11.693, 9.662], [0.299, 3.175, 7.996], [5.36, 10.681, 6.2], [2.243, 7.15, 7.528], [6.93, 0.991, 2.489], [2.08, 4.341, 11.326], [4.403, 0.465, 9.172], [12.929, 1.1, 9.102], [8.79, 2.322, 1.559], [11.174, 11.402, 5.53], [9.001, 2.181, 9.077], [10.203, 4.29, 8.575], [7.739, 4.471, 1.096], [11.541, 7.634, 5.928], [4.875, 0.06, 5.337], [9.617, 7.338, 0.114], [12.852, 9.59, 5.092], [0.162, 8.396, 1.635], [11.868, 9.61, 2.84], [12.445, 8.827, 11.18], [8.132, 2.817, 5.456], [3.146, 13.49, 7.063], [6.985, 2.341, 7.615], [7.02, 11.496, 7.91]], "Ga": [[1.408, 11.564, 10.411], [6.328, 12.296, 11.934], [9.349, 5.94, 2.249], [7.605, 6.378, 10.157], [4.323, 7.513, 4.655], [5.093, 0.983, 0.895], [7.917, 9.077, 12.963], [5.095, 10.303, 2.235]], "Si": [[13.222, 5.611, 12.877], [11.432, 10.876, 7.831], [6.119, 6.854, 3.206], [6.025, 4.574, 2.664], [6.798, 0.086, 6.776], [13.189, 11.555, 2.306]], "Te": [[2.387, 0.487, 10.822], [9.54, 5.502, 11.777], [8.452, 11.578, 13.325], [13.157, 6.992, 7.941], [3.076, 9.592, 10.69], [2.283, 5.958, 5.266], [8.195, 5.728, 7.645], [10.116, 8.718, 7.875], [6.156, 1.528, 11.953], [5.453, 5.264, 11.227], [2.254, 2.372, 6.387], [8.37, 7.346, 4.175], [2.886, 2.036, 1.724], [12.79, 3.914, 1.169], [7.441, 8.943, 10.439], [12.908, 11.194, 12.244], [4.362, 11.959, 0.287], [3.56, 4.979, 9.205], [6.929, 10.89, 4.059], [5.47, 8.115, 6.947], [1.204, 12.38, 4.142], [10.217, 12.307, 9.498], [11.77, 1.519, 3.848], [12.437, 2.195, 11.472], [0.452, 10.994, 8.036], [8.786, 0.254, 5.201], [11.809, 5.639, 3.091], [8.869, 1.696, 12.509], [11.691, 13.419, 1.526], [3.743, 4.638, 1.541], [2.986, 9.502, 3.525], [11.677, 3.633, 6.417], [5.756, 8.033, 0.892]]}}, "run_times": ["a learned potential's quench at 0.5 K/ps in LAMMPS, 4 melts to a run, 4 runs (400 atoms): 7,656 to 7,746 s each on 4 vCPUs (AMD EPYC).", "a learned potential's quench of 6 small cells in LAMMPS (80 atoms): 247 s on 4 vCPUs (AMD EPYC).", "r²SCAN-D3 relaxation, 6 runs (79 to 81 atoms): 124 to 919 s each on 16 vCPUs (AMD EPYC, Intel Xeon).", "r²SCAN-D3 single point, 6 runs (79 to 81 atoms): 11 to 20 s each on 16 vCPUs (AMD EPYC, Intel Xeon).", "HSE06 single point, 6 runs (79 to 81 atoms): 29 to 77 s each on 16 vCPUs (AMD EPYC, Intel Xeon)."]}